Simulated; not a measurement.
{"material": "amorphous Si₅₇Al₃₈Ti₅ oxide", "family": "silicate, aluminate and oxynitride glasses", "design": {"Al": 38, "Mg": 0, "Sr": 0, "La": 0, "Y": 0, "Sc": 0, "Ta": 0, "Ti": 5, "nitrogen": 0}, "nominal_atomic_percent": {"Si": 20.29, "Al": 13.52, "Ti": 1.78, "O": 64.41}, "method": "One small cell of this glass, which a learned potential quenched from the melt. r²SCAN in the DFT code relaxed the atoms without spin, in a cell whose volume the potential had set, and HSE06 was run on the result. A gap lies between a cell's highest filled and lowest empty levels at Γ, so tail and defect states count. The formation energy is from the elements' crystals and O₂ and N₂ molecules, with no correction. The quench is many orders of magnitude faster than any real melt's, and the glass has no hydrogen or pores, so a deposited film may be denser or lighter. This composition may crystallise or unmix when it is really melted.", "check_against_measurements": "None of these values has been checked against measurements.", "atoms_in_the_cell": {"Al": 10, "O": 49, "Si": 16, "Ti": 1}, "shows_crystalline_order": false, "formation_energy_ev_per_atom": -2.988, "r2scan_gap_ev": 2.87, "hse06_gap_ev": 4.314, "relaxation": {"converged": true, "steps": 7, "energy_change_ev": -0.089, "largest_force_left_ev_per_angstrom": 0.011}, "structure_from_the_learned_potential": {"cubic_cell_side_angstrom": 10.253, "positions_angstrom": {"Al": [[10.232, 8.915, 8.728], [3.891, 4.521, 4.756], [1.407, 3.725, 3.804], [2.316, 9.415, 4.553], [9.22, 3.494, 7.082], [9.412, 8.831, 5.664], [4.92, 9.54, 5.717], [8.675, 3.406, 2.907], [5.547, 5.944, 1.724], [0.179, 0.862, 3.75]], "O": [[2.809, 1.664, 7.361], [0.545, 2.878, 6.823], [6.565, 9.759, 2.981], [9.144, 9.768, 9.695], [5.401, 7.317, 2.712], [7.124, 0.533, 8.311], [2.372, 8.427, 0.433], [5.851, 0.689, 6.037], [1.101, 6.015, 7.507], [9.051, 0.492, 2.754], [8.785, 2.112, 9.548], [2.678, 0.79, 0.844], [9.076, 7.345, 4.749], [9.006, 3.827, 1.247], [3.597, 6.788, 7.839], [3.713, 9.944, 8.935], [0.512, 5.405, 4.135], [9.099, 5.179, 6.318], [5.122, 3.382, 4.409], [2.474, 3.463, 5.286], [7.204, 0.672, 0.761], [0.503, 9.801, 4.922], [1.184, 6.586, 1.859], [8.315, 10.121, 5.956], [10.136, 2.675, 3.782], [5.599, 4.276, 2.053], [9.458, 4.348, 8.715], [1.261, 9.849, 8.106], [4.49, 5.809, 5.625], [2.332, 5.818, 9.877], [8.282, 4.831, 3.819], [5.987, 5.776, 7.761], [2.026, 0.616, 3.382], [5.777, 6.36, 0.107], [8.081, 6.597, 9.034], [7.123, 2.244, 2.88], [9.626, 8.065, 7.276], [4.242, 9.339, 4.018], [7.952, 2.41, 6.654], [2.008, 7.755, 4.116], [4.488, 1.78, 2.446], [5.473, 8.092, 6.456], [4.609, 9.367, 1.263], [7.093, 4.224, 9.647], [2.106, 2.957, 2.398], [2.827, 4.153, 7.814], [0.276, 7.375, 9.624], [2.812, 5.217, 3.487], [3.146, 9.691, 6.204]], "Si": [[9.188, 5.756, 4.755], [8.051, 0.66, 9.615], [7.318, 0.897, 6.703], [8.592, 3.656, 9.961], [7.516, 0.629, 2.339], [5.533, 2.944, 2.944], [4.93, 6.657, 6.889], [2.864, 1.566, 2.253], [6.697, 5.763, 9.199], [2.706, 0.086, 7.685], [5.186, 8.915, 2.718], [1.546, 7.047, 0.345], [2.124, 3.023, 6.873], [3.373, 9.688, 0.262], [2.492, 5.689, 8.246], [1.689, 6.404, 3.385]], "Ti": [[9.594, 6.287, 8.011]]}}, "structure_relaxed_by_dft": {"cubic_cell_side_angstrom": 10.253, "positions_angstrom": {"Al": [[10.219, 8.926, 8.731], [3.899, 4.531, 4.787], [1.424, 3.724, 3.818], [2.316, 9.409, 4.552], [9.215, 3.476, 7.102], [9.393, 8.812, 5.656], [4.922, 9.544, 5.722], [8.682, 3.375, 2.916], [5.585, 5.95, 1.704], [0.169, 0.854, 3.76]], "O": [[2.82, 1.666, 7.368], [0.555, 2.89, 6.851], [6.572, 9.741, 2.965], [9.134, 9.787, 9.696], [5.392, 7.304, 2.718], [7.117, 0.494, 8.265], [2.358, 8.445, 0.433], [5.853, 0.704, 5.989], [1.122, 5.995, 7.56], [9.043, 0.524, 2.738], [8.741, 2.116, 9.471], [2.678, 0.797, 0.846], [9.07, 7.332, 4.725], [8.978, 3.763, 1.247], [3.617, 6.791, 7.891], [3.704, 9.944, 8.934], [0.515, 5.392, 4.126], [9.11, 5.18, 6.317], [5.128, 3.398, 4.418], [2.486, 3.475, 5.315], [7.194, 0.691, 0.736], [0.5, 9.778, 4.913], [1.189, 6.599, 1.868], [8.306, 10.114, 5.916], [10.151, 2.669, 3.808], [5.611, 4.286, 2.046], [9.451, 4.348, 8.72], [1.247, 9.861, 8.095], [4.446, 5.854, 5.635], [2.345, 5.83, 9.914], [8.28, 4.81, 3.817], [5.989, 5.774, 7.746], [2.034, 0.622, 3.39], [5.796, 6.394, 0.093], [8.096, 6.569, 8.995], [7.104, 2.236, 2.887], [9.623, 8.058, 7.27], [4.251, 9.33, 4.014], [7.962, 2.397, 6.618], [2.03, 7.742, 4.12], [4.484, 1.795, 2.456], [5.481, 8.11, 6.48], [4.6, 9.358, 1.263], [7.083, 4.236, 9.664], [2.105, 2.965, 2.394], [2.86, 4.16, 7.842], [0.274, 7.391, 9.634], [2.812, 5.2, 3.495], [3.146, 9.687, 6.211]], "Si": [[9.187, 5.744, 4.753], [8.029, 0.661, 9.579], [7.312, 0.895, 6.671], [8.572, 3.642, 9.948], [7.505, 0.63, 2.311], [5.526, 2.956, 2.955], [4.924, 6.675, 6.908], [2.864, 1.581, 2.252], [6.706, 5.759, 9.186], [2.696, 0.089, 7.692], [5.186, 8.905, 2.709], [1.539, 7.058, 0.351], [2.129, 3.04, 6.908], [3.371, 9.695, 0.259], [2.519, 5.684, 8.291], [1.7, 6.396, 3.393]], "Ti": [[9.612, 6.288, 8.003]]}}, "run_times": ["a learned potential's quench at 7 K/ps in LAMMPS, 4 melts to a run, 4 runs (399 atoms): 3,642 to 3,796 s each on 4 vCPUs (AMD EPYC).", "a learned potential's quench of 6 small cells in LAMMPS (79 atoms): 213 s on 4 vCPUs (AMD EPYC).", "r²SCAN relaxation, 6 runs (76 to 81 atoms): 23 to 61 s each on 16 vCPUs (AMD EPYC, Intel Xeon).", "r²SCAN single point, 6 runs (76 to 81 atoms): 5 to 10 s each on 16 vCPUs (AMD EPYC, Intel Xeon).", "HSE06 single point, 6 runs (76 to 81 atoms): 12 to 22 s each on 16 vCPUs (AMD EPYC, Intel Xeon)."]}